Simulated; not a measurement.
{"formula": "La2NiRh2Si3", "space_group": "Amm2", "property": "Bader charges", "method": {"name": "r²SCAN, with Bader's analysis of the density", "program": "our DFT code", "known_error": "In our tests on over 100 crystals, our DFT code's and VASP's mean charges of an element differed by 0.01 e in the median, and by about 0.3 e at most, in perchlorates, where our DFT code's match a calculation with all the electrons."}, "notes": ["Sites are numbered by element in the order of the structure's list, and are given only where an element's atoms differ by 0.05 e or more.", "A Bader charge is not an oxidation state: in a salt it's usually smaller, and in an alloy it also counts how the atoms share the space.", "Our own script averages the atoms' charges, and gives any maximum of the density on a bond between two like atoms of a non-metal or metalloid to those atoms.", "Electrons between the atoms, as in an electride, count as an atom's unless the density has a maximum there."], "structure": {"cell": {"a": 4.111, "b": 4.188, "c": 17.162}, "sites": [["La", "2a", 0, 0, 0], ["La", "2b", 0.5, 0, 0.2008], ["Ni", "2a", 0, 0, 0.6376], ["Rh", "2a", 0, 0, 0.3497], ["Rh", "2b", 0.5, 0, 0.8509], ["Si", "2a", 0, 0, 0.7758], ["Si", "2b", 0.5, 0, 0.4217], ["Si", "2b", 0.5, 0, 0.5678]], "relaxed_in": "r²SCAN", "starting_structure": "a guess, made by putting other elements into another crystal's structure, and relaxing or resizing it with learned potentials"}, "values": {"mean_charges_e": {"La": 1.52, "Ni": -0.72, "Rh": -0.94, "Si": -0.15}, "charges_of_unlike_sites_e": {"Si1": 0.21, "Si2": 0.23, "Si3": -0.89}, "mean_basin_volumes_Å3": {"La": 20.8, "Ni": 17.7, "Rh": 19.1, "Si": 16.8}}, "ground_state": {"method": "r²SCAN", "program": "our DFT code", "energy_above_hull_meV_per_atom": 3, "magnetic_order": "none"}, "run_times": {"this_property": ["Our DFT code, r²SCAN single point with Bader charges (8 atoms, 576 k-points): 60 s on 4 vCPUs (AMD EPYC)."]}}